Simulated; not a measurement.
{"material": "P6₃/mmc MnBi(10-10) on P2₁/c As₂Se₃(010)", "family": "metals on semiconductors and insulators", "design": {"substrate": "As2Se3", "film": "MnBi", "fit": 1}, "method": "One abrupt interface between two stoichiometric slabs in vacuum, at 0 K, with the film strained to the substrate. Indices are on the axes of each space group's standard setting. Each crystal was relaxed beforehand in r²SCAN+rVV10 in VASP. The learned potential PET-MAD ranked its faces and endings, and with D3 chose the arrangement, and but for magnetic metals and some other magnets set the film's thinning and inner displacements and each slab's far face, which DFT holds as they are. r²SCAN+rVV10 in our DFT code (PAW, 480 eV, dipole correction) relaxed up to 6 Å on each side of the interface, and the same atoms of each slab alone, for up to three pairs of endings. The values are those of the pair with the highest work of separation less the cost of its two cuts, which is the potential's less what the bare slabs gain in DFT. Band edges are those of the unstrained bulk crystals in HSE06, plus any spin–orbit shift from r²SCAN in VASP, lined up by the atoms' potentials in each slab's middle, and followed to the interface along any field there.", "check_against_measurements": {"summary": "The barriers were compared with published measurements on 249 pairs, whatever face was measured and with a pair's two barriers related by its measured gap, and were 0.45 eV off for electrons and 0.53 for holes (root mean square), with the largest misses on wide gaps. Their differences between two substrates under one metal beat predicting none, though for electrons only narrowly without the gaps of over 5 eV, but those between two metals on one substrate didn't: they were 0.44 eV off against 0.38, though 70% of those measured at 0.2 eV or more had the right sign. The works were compared with those of 62 pairs, mostly from liquid drops on ceramics or glass and then raised by 28% (the median by which the solid metals' calculated surface energies exceed their liquids' measured surface tensions), and were 0.76 J/m² too high on average, most of all on nitrides, SiC and diamond, and their differences were worse than predicting none (1.04 against 0.54 J/m²). The dipole is unchecked. Where two metals' barriers were calculated to differ by 0.65 eV or more, the measured difference was typically a third of that, so a ranking of metals is the calculation's, and may not hold in real contacts. The 25 electron barriers that were calculated at 0.6 eV or less, with 1.5 eV or more for holes, were 0.5 eV too low on average. About a fifth of the library was added after this comparison: most of its magnets, ordered alloys and semimetals, every crystal of over 24 atoms, and those with Pr, Nd or a noble gas. Eleven electron barriers with those metals, seven of them Cr's, were then 0.77 eV off, or 0.43 without Cr on BN, which was 2.2 eV too low. Three more were stopped unfinished.", "properties": {"electron barrier": {"bar": "missed, with an error in a change of substrate of 0.63 eV, against a bar of 0.40 and 1.31 for predicting no change", "least_change_taken_as_resolved": "0.65 eV"}, "hole barrier": {"bar": "missed, with an error in a change of substrate of 0.80 eV, against a bar of 0.40 and 1.71 for predicting no change", "least_change_taken_as_resolved": "0.8 eV"}}, "failed": {"a barrier's change between two metals on one substrate": "an error of 0.44 eV, against a bar of 0.40 and 0.38 for predicting no change", "work of separation": "an error in a change of 1.04 J/m², against a bar of 0.45 and 0.54 for predicting no change"}}, "known_limit": "Against measurements of liquid metals on crystals with a gap, this method's works of separation did worse than predicting no change. They are those of ideal, clean faces, and can be many times the measured ones, above all on diamond, SiC and nitrides.", "warnings": ["r²SCAN often makes a magnetic metal's moments too large, as it may MnBi's.", "Nothing tests how far the two crystals would react in time, or whether this interface could be grown. Other faces, endings or oxygen contents can give very different values."], "caution": "Some of these results are doubtful; see the notes after them.", "substrate": {"formula": "As2Se3", "space_group": "P2_1/c", "lattice_lengths_A": [4.306, 9.982, 12.828], "face": "(010)", "cells_in_the_ending": 1, "outer_planes_before_relaxing": "Se₂, As₂Se at 1.0 Å, As₂Se at 2.2 Å, Se₂ at 3.0 Å", "on_the_relaxed_bare_face": "each element's outermost atom lies at a depth of 0.0 Å for Se and 0.8 Å for As", "hse06_gap_eV": 1.96, "r2scan_rvv10_gap_without_spin_orbit_coupling_eV": 1.47, "spin_orbit_coupling_included": true, "bare_ionisation_energy_eV": 5.66, "bare_electron_affinity_eV": 3.7}, "film": {"formula": "MnBi", "space_group": "P6_3/mmc", "lattice_lengths_A": [4.28, 4.28, 5.998], "face": "(10-10)", "cells_in_the_ending": 1, "outer_planes_before_relaxing": "Bi, Mn₂ at 1.2 Å, Bi at 2.5 Å", "on_the_relaxed_bare_face": "each element's outermost atom lies at a depth of 0.0 Å for Bi and 1.3 Å for Mn", "note": "The lattice lengths are the unstrained crystal's, and the bare levels the strained film's.", "bare_work_function_eV": 4.4}, "fit": "2 cells of MnBi(10-10) on 1 of As₂Se₃(010), with [1-210] along [100], in 52.2 Å² and 82 atoms; the film is strained by +1.3% and +0.3% in the plane and −0.9% along its normal", "values": {"electron_barrier_eV": 1.34, "hole_barrier_eV": 0.63, "work_of_separation_J_per_m2": 0.85, "shortest_distance_across_A": 2.38, "interface_dipole_eV": -0.63}, "standard_errors": {}, "definitions": {"electron_barrier_eV": "The substrate's conduction edge less the Fermi level.", "hole_barrier_eV": "The Fermi level less the substrate's valence edge.", "work_of_separation_J_per_m2": "The energy to part the interface into two relaxed slabs, with the film still strained.", "shortest_distance_across_A": "The shortest distance between an atom of the substrate and one of the film.", "interface_dipole_eV": "How far joining raises the film's levels against the substrate's, from where a common vacuum level puts them."}, "search": ["the learned potential PET-MAD, with D3's dispersion, relaxed 32 placings, and has a work of separation of 1.70 J/m² for this one", "As₂Se₃ ends, before relaxing and in one cell of its face, in Se₂, As₂Se at 1.0 Å, As₂Se at 2.2 Å, Se₂ at 3.0 Å", "MnBi ends, before relaxing and in one cell of its face, in Bi, Mn₂ at 1.2 Å, Bi at 2.5 Å", "the potential has no spin, and was given Ti in place of Mn", "in the search, magnetic MnBi kept its bulk's structure throughout"], "other_endings": [], "bonding": "shortest distance across 2.38 Å (Mn–Se, the film's atom first); contacts within 1.17 times their covalent radii and 0.7 Å of both atoms' shortest: Mn–Se 7.7 per nm² at 2.38–2.52 Å, Bi–As 1.9 per nm² at 2.88 Å", "magnetism": ["bulk MnBi is ferromagnetic, with 4.0 µB on Mn and 3.9 µB for each formula unit, which came lowest from 6 collinear starts in VASP's r²SCAN before it was relaxed, by 113 meV for each magnetic atom; longer and non-collinear orders weren't tried, and the real crystal's may differ", "in our DFT code's spheres, which differ from VASP's, its magnetic atoms nearest the interface have 3.7 to 3.9 µB on Mn, against 4.2 µB on Mn at the bare face; inside the slab they have 4.1 µB on Mn", "with spins started as in the bulk, the joined cell has 62.1 µB, and its parts 63.4"], "moments_of_the_structures_atoms_bohr_magnetons": [-0.0, -0.0, 0.0, 0.0, -0.0, -0.0, 0.0, 0.0, 0.0, -0.0, -0.0, -0.0, 0.0, -0.0, 0.0, -0.0, -0.0, -0.0, -0.0, -0.0, -0.0, -0.0, -0.0, 0.0, -0.0, -0.0, -0.0, -0.0, -0.0, -0.0, -0.0, -0.0, 0.0, 0.0, -0.0, -0.0, 0.0, -0.0, -0.0, -0.0, -0.0, -0.01, -0.01, 0.06, 0.01, -0.01, -0.0, 0.03, -0.09, -0.05, -0.25, 4.23, 4.23, -0.17, -0.16, 4.11, 4.11, -0.17, -0.16, 4.11, 4.13, -0.16, -0.15, 3.87, 3.87, -0.2, -0.25, 4.23, 4.23, -0.17, -0.16, 4.1, 4.1, -0.17, -0.16, 4.11, 4.09, -0.18, -0.19, 3.7, 3.7, -0.31], "structure": {"cell_A": [[4.306, 0.0, 0.0], [-0.109, 12.122, 0.0], [0.0, 0.0, 51.84]], "symbols": "Se Se As As Se Se As As Se Se Se Se As As Se Se As As Se Se Se Se As As Se Se As As Se Se Se Se As As Se Se As As Se Se Se Se As As Se Se As As Se Se Bi Mn Mn Bi Bi Mn Mn Bi Bi Mn Mn Bi Bi Mn Mn Bi Bi Mn Mn Bi Bi Mn Mn Bi Bi Mn Mn Bi Bi Mn Mn Bi", "substrate_atoms": 50, "positions_from_the_learned_potential_A": [[2.31, 10.37, 6.63], [2.38, 4.96, 6.79], [3.85, 12.05, 7.48], [3.94, 3.3, 7.62], [0.33, 7.64, 7.68], [2.53, 1.57, 8.62], [1.75, 9.35, 8.72], [1.75, 6.02, 8.83], [0.17, 11.0, 9.54], [0.22, 4.33, 9.72], [4.12, 7.92, 11.62], [4.18, 1.18, 11.9], [2.62, 6.2, 12.46], [2.61, 2.86, 12.68], [1.81, 10.65, 12.73], [4.01, 4.59, 13.69], [0.4, 8.92, 13.74], [0.52, 0.13, 13.95], [1.97, 7.25, 14.52], [2.02, 1.86, 14.8], [2.17, 10.26, 16.61], [2.23, 4.88, 16.89], [3.68, 11.99, 17.46], [3.8, 3.2, 17.67], [0.18, 7.53, 17.72], [2.39, 1.47, 18.68], [1.59, 9.26, 18.73], [1.58, 5.93, 18.95], [0.02, 10.94, 19.51], [0.07, 4.2, 19.79], [4.12, 7.92, 21.6], [4.18, 1.18, 21.88], [2.62, 6.2, 22.45], [2.61, 2.86, 22.66], [1.81, 10.65, 22.71], [4.01, 4.59, 23.67], [0.4, 8.92, 23.72], [0.52, 0.13, 23.94], [1.97, 7.25, 24.5], [2.02, 1.86, 24.78], [2.12, 10.3, 26.49], [1.79, 4.77, 27.83], [3.76, 11.93, 27.16], [3.18, 3.21, 29.08], [0.07, 7.96, 27.91], [2.19, 1.12, 28.42], [0.87, 10.18, 28.57], [1.73, 6.75, 29.26], [0.12, 0.04, 31.09], [-0.02, 6.03, 30.98], [0.07, 6.08, 45.21], [2.21, 7.59, 43.98], [2.24, 4.56, 43.98], [0.1, 3.05, 42.76], [2.23, 6.08, 41.53], [0.06, 7.59, 40.31], [0.09, 4.56, 40.31], [2.26, 3.05, 39.09], [0.07, 6.08, 37.86], [2.21, 7.59, 36.64], [2.24, 4.56, 36.64], [0.1, 3.05, 35.41], [2.23, 6.08, 34.19], [0.06, 7.59, 32.97], [0.09, 4.56, 32.97], [2.26, 3.05, 31.74], [0.13, 0.02, 45.21], [2.27, 1.53, 43.98], [2.19, 10.62, 43.98], [0.05, 9.11, 42.76], [2.28, 0.02, 41.53], [0.12, 1.53, 40.31], [0.03, 10.62, 40.31], [2.2, 9.11, 39.09], [0.13, 0.02, 37.86], [2.27, 1.53, 36.64], [2.19, 10.62, 36.64], [0.05, 9.11, 35.41], [2.28, 0.02, 34.19], [0.12, 1.53, 32.97], [0.03, 10.62, 32.97], [2.2, 9.11, 31.74]], "relaxed_positions_A": [[2.31, 10.37, 6.63], [2.38, 4.96, 6.79], [3.85, 12.05, 7.48], [3.94, 3.3, 7.62], [0.33, 7.64, 7.68], [2.53, 1.57, 8.62], [1.75, 9.35, 8.72], [1.75, 6.02, 8.83], [0.17, 11.0, 9.54], [0.22, 4.33, 9.72], [4.12, 7.92, 11.62], [4.18, 1.18, 11.9], [2.62, 6.2, 12.46], [2.61, 2.86, 12.68], [1.81, 10.65, 12.73], [4.01, 4.59, 13.69], [0.4, 8.92, 13.74], [0.52, 0.13, 13.95], [1.97, 7.25, 14.52], [2.02, 1.86, 14.8], [2.17, 10.26, 16.61], [2.23, 4.88, 16.89], [3.68, 11.99, 17.46], [3.8, 3.2, 17.67], [0.18, 7.53, 17.72], [2.39, 1.47, 18.68], [1.59, 9.26, 18.73], [1.58, 5.93, 18.95], [0.02, 10.94, 19.51], [0.07, 4.2, 19.79], [4.12, 7.92, 21.6], [4.18, 1.18, 21.88], [2.62, 6.2, 22.45], [2.61, 2.86, 22.66], [1.81, 10.65, 22.71], [4.01, 4.59, 23.67], [0.4, 8.92, 23.72], [0.52, 0.13, 23.94], [1.97, 7.25, 24.5], [2.02, 1.86, 24.78], [2.14, 10.33, 26.44], [1.81, 4.78, 27.87], [3.75, 11.97, 27.16], [3.23, 3.23, 29.11], [0.04, 7.99, 27.85], [2.19, 1.15, 28.43], [0.88, 10.2, 28.51], [1.68, 6.77, 29.27], [0.09, 0.01, 31.08], [-0.07, 6.01, 30.95], [0.08, 6.07, 45.23], [2.22, 7.59, 44.01], [2.25, 4.56, 44.01], [0.11, 3.04, 42.78], [2.23, 6.07, 41.56], [0.07, 7.59, 40.33], [0.09, 4.56, 40.33], [2.26, 3.04, 39.11], [0.08, 6.07, 37.89], [2.22, 7.59, 36.65], [2.25, 4.57, 36.64], [0.11, 3.03, 35.4], [2.24, 6.1, 34.19], [0.06, 7.6, 32.9], [0.11, 4.56, 32.97], [2.28, 3.03, 31.81], [0.13, 0.01, 45.23], [2.27, 1.53, 44.01], [2.19, 10.62, 44.01], [0.05, 9.1, 42.78], [2.29, 0.01, 41.56], [0.12, 1.53, 40.33], [0.04, 10.62, 40.33], [2.21, 9.1, 39.11], [0.13, 0.01, 37.89], [2.27, 1.52, 36.66], [2.19, 10.62, 36.66], [0.05, 9.1, 35.4], [2.28, -0.01, 34.22], [0.12, 1.49, 32.94], [0.03, 10.61, 32.93], [2.19, 9.14, 31.75]], "largest_force_eV_per_A": 0.077}, "notes_on_the_results": {"warnings": ["The joined cell has rearranged, moving an atom of Se in As₂Se₃ by 2.2 Å, and another search could end elsewhere.", "The crystals have begun to react or mix, and the values include that. These atoms have lost at least half of their shortest bonds to their own crystal, and are bonded to the other: 2 Se of As₂Se₃ (from As to Mn)."]}, "run_times": ["structure search with the learned potential PET-MAD and D3 (82 atoms): 289 s on 16 vCPUs (AMD EPYC).", "r²SCAN+rVV10 potentials and edges of a bulk crystal in our DFT code (20 atoms): 7 s on 16 vCPUs (AMD EPYC).", "HSE06 band edges of a bulk crystal in our DFT code (20 atoms): 35 s on 16 vCPUs (AMD EPYC).", "r²SCAN+rVV10 relaxation of a slab in our DFT code, 3 runs (32 to 82 atoms): 66 to 540 s each on 16 vCPUs (Intel Xeon).", "r²SCAN+rVV10 single point of a slab in our DFT code (82 atoms): 311 s on 60 vCPUs (Intel Xeon).", "r²SCAN+rVV10 single point of a slab in our DFT code, 2 runs (32 to 50 atoms): 63 to 113 s each on 16 vCPUs (AMD EPYC)."]}